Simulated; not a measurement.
{"property": "how strain changes a point defect's energies", "host": "SiGe ordered as zinc blende", "formula": "SiGe", "defect": "C on a site of Si paired with an interstitial H", "symbol": "C_Si–H_i", "method": "Plane-wave PAW DFT, in a supercell of 256 sites with one k-point away from Γ, Gaussian smearing of 0.01 eV and no symmetry, at 0 K and without vibrations, dispersion or spin–orbit coupling. Each charge starts from its own lowest site, structure and spin, which a search of many sites, rebonded shapes and random moves had found in r²SCAN and HSE06, without strain and with an older build. HSE06 relaxed the atoms to 0.005 eV/Å without strain, and to 0.01 at each strain of the series. DD-r²SCAN and r²SCAN each moved the atoms again, without strain. Each method has its own lattice and elastic constants, and its cutoff's middle is 510 eV in HSE06, 570 eV in DD-r²SCAN and 570 eV in r²SCAN. DD-r²SCAN is a dielectric-dependent global hybrid on r²SCAN, whose 7.7% of exact exchange is the inverse of r²SCAN's optical permittivity. G₀W₀ gives only the slope of the host's gap, on r²SCAN's orbitals and lattice and among 6×6×6 k-points. Each relaxed cell was searched for lower electronic states, with an open shell's net spin held. A strained one starts from the unstrained structure and magnetic order, so another form may come lower under strain. Dipoles come from the stress less the perfect supercell's, averaged over the defect's own symmetry.", "known_error": "Against measurements, and as a share of their mean size, HSE06 missed the volumes of 12 dopants in Si, Ge, GaAs and diamond by 20% on average, the pressure shifts of 16 levels in Si, Ge, GaAs and InP by 19%, and the traceless dipoles of 6 defects in Si and diamond by 26%, with every clear sign right. Most of those levels' shifts are largely the band's own. No other host was checked, and so no oxide or nitride.", "definitions": "Strain and stress are positive in tension. The conventional cell's a lies along x and its b in the plane of x and y, and tensors are listed as xx, yy, zz, yz, xz and xy. The elastic dipole is minus the formation energy's slope in the strain, with the atoms' chemical potentials fixed. The relaxation volume is that energy's slope in the pressure, where 1 Å³ is 6.24 meV/GPa. It's the crystal's change of volume at a fixed number of sites. An atom's listed neighbours are only its nearest, and may leave out bonds that are over about a tenth longer. Under biaxial strain the crystal is a film on the named plane with a free face, and under uniaxial stress a bar along the named direction with free sides, both by linear elasticity. Slopes are for the printed orientation under each equivalent plane or direction. The series takes at each sign the one that lowers the energy most, as if the defect could turn.", "notes": ["By the search it can also take the charge -1 and +1, at which it wasn't strained."], "host_crystal": {"space_group": "F-43m", "a_b_c_Å": {"HSE06": [5.551, 5.551, 5.551], "DD-r²SCAN": [5.538, 5.538, 5.538], "r²SCAN": [5.547, 5.547, 5.547]}, "volume_per_atom_Å3": {"HSE06": 21.38, "DD-r²SCAN": 21.24, "r²SCAN": 21.33}, "bulk_modulus_GPa": {"HSE06": 85, "DD-r²SCAN": 87, "r²SCAN": 84}, "elastic_constants_in_HSE06_GPa": {"C11": 150, "C12": 53, "C44": 76}, "band_gap_eV": {"HSE06": 1.1, "DD-r²SCAN": 1.08, "r²SCAN": 0.77}, "gap_under_pressure_meV_per_GPa": {"HSE06": -17.4, "DD-r²SCAN": -16.5, "r²SCAN": -17.6, "G₀W₀": -11.4}}, "states": [{"charge": 0, "net_spin_μB": 1, "structure_in_HSE06": {"point_group_within_0.04_Å": "3m", "in_words": "One H has 1 C at 1.10 Å, and lies 0.66 Å from a site of Si, which in the perfect crystal has 4 neighbours at a mean 2.40 Å. One C has 1 H at 1.10 Å and 3 Ge at 2.05 Å, and lies 0.44 Å from a site of Si, which in the perfect crystal has 4 neighbours at a mean 2.40 Å. The host's other largest moves are Ge by 0.42 Å. The largest moments, in μB, are 0.44 on Ge.", "nearest_atoms_Å": ["H -0.32 0.32 -0.32", "C 0.32 -0.32 0.32", "Ge 1.38 -1.38 -1.07", "Ge -1.07 -1.38 1.38", "Ge 1.38 1.07 1.38", "Ge -1.57 1.57 -1.57"]}, "Bader_charges_and_volumes_in_HSE06": "H +0.02 e and 4.8 Å³; C -1.07 e and 14.4 Å³; the perfect host's Ge -0.29 e and 23.2 Å³; the perfect host's Si +0.29 e and 19.5 Å³", "elastic_dipole_eV": {"HSE06": [-4.1, -4.1, -4.1, -5.1, 5.1, -5.1], "DD-r²SCAN": [-4.0, -4.0, -4.0, -5.1, 5.1, -5.1], "r²SCAN": [-3.9, -3.9, -3.9, -4.9, 4.9, -4.9]}, "relaxation_volume_Å3": {"HSE06": -7.7, "DD-r²SCAN": -7.5, "r²SCAN": -7.5}, "slopes_of_the_formation_energy": {"meV_per_%_of_biaxial_strain": {"(0 0 1), (0 1 0), (1 0 0)": {"HSE06": 53, "DD-r²SCAN": 52, "r²SCAN": 51}}, "meV_per_%_of_strain_under_uniaxial_stress": {"[1 1 0], [1 0 -1], [0 1 1]": {"HSE06": 78, "DD-r²SCAN": 78, "r²SCAN": 76}, "[1 -1 0], [0 1 -1], [1 0 1]": {"HSE06": -27, "DD-r²SCAN": -27, "r²SCAN": -26}}}}], "agreement_of_the_methods": "Each of the defect's volumes and slopes has 3 methods. Of the 4 that aren't close to zero, they agree on every sign, and their range is a median 4% of the largest size.", "series_in_HSE06": {"hydrostatic_pressure": {"volume_change_%": [-1.5, 0.0, 1.5], "pressure_GPa": [1.32, 0.0, -1.23], "band_gap_eV": [1.074, 1.096, 1.118], "charge_0": {"change_in_formation_energy_meV": [-64, 0, 59], "mean_distance_from_H_to_its_1_nearest_C_Å": [1.104, 1.104, 1.104], "mean_distance_from_C_to_its_1_nearest_H_Å": [1.104, 1.104, 1.104]}}, "biaxial_strain_on_(0 0 1)_unless_another_is_named": {"strain_%": [-2.0, -1.0, 0.0, 1.0, 2.0], "stress_GPa": [-3.53, -1.71, 0.0, 1.6, 3.09], "volume_change_per_unit_strain": 1.29, "band_gap_eV": [0.855, 0.978, 1.096, 0.923, 0.756], "charge_0": {"change_in_formation_energy_meV": [-132, -59, 0, 47, 84], "mean_distance_from_H_to_its_1_nearest_C_Å": [1.103, 1.104, 1.104, 1.104, 1.104], "mean_distance_from_C_to_its_1_nearest_H_Å": [1.103, 1.104, 1.104, 1.104, 1.104]}}, "uniaxial_stress_along_[1 1 0]_unless_another_is_named": {"strain_%": [-1.0, 0.0, 1.0], "stress_GPa": [-1.62, 0.0, 1.55], "volume_change_per_unit_strain": 0.62, "band_gap_eV": [0.99, 1.096, 1.006], "charge_0": {"direction": ["[1 1 0]", null, "[1 -1 0]"], "change_in_formation_energy_meV": [-79, 0, -32], "mean_distance_from_H_to_its_1_nearest_C_Å": [1.104, 1.104, 1.104], "mean_distance_from_C_to_its_1_nearest_H_Å": [1.104, 1.104, 1.104]}}}, "run_times": ["HSE06 relaxation and search for lower states of the perfect supercell, in the DFT code (256 atoms): 78 s on one H200.", "HSE06 relaxation and search for lower states, in the DFT code (257 atoms): 86 s on one H200.", "HSE06 relaxations and searches for lower states under strain of the perfect supercell, in the DFT code, 2 runs (256 atoms): 139 to 271 s each on one H200.", "HSE06 relaxations and searches for lower states under strain of the perfect supercell, in the DFT code, 2 runs (256 atoms): 153 to 154 s each on one H100.", "HSE06 relaxations and searches for lower states under strain, in the DFT code (257 atoms): 640 s on one H200.", "DD-r²SCAN relaxation and search for lower states of the perfect supercell, in the DFT code (256 atoms): 102 s on one H200.", "DD-r²SCAN relaxation and search for lower states, in the DFT code (257 atoms): 105 s on one H200.", "r²SCAN relaxation and search for lower states of the perfect supercell, in the DFT code (256 atoms): 176 s on 32 vCPUs (AMD EPYC).", "r²SCAN relaxation and search for lower states, in the DFT code (257 atoms): 798 s on 32 vCPUs (Intel Xeon)."]}